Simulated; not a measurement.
{"series": "Single impacts of H on a rearranged form of amorphous Si₃N₄ with NH₂ and NH, along the normal, aimed at a point 0.1 Å from the highest Si atom", "what_changes": "the impact's energy", "about": "These values are gathered from the members' own records, and the series may have further members that aren't given here. A pair of members is compared in the methods that have both. The methods disagree on it if two put it in opposite orders, each by more than any stated margin, and it's otherwise too close to tell if one is within that margin. Signs are counted likewise. A percentage is null where the mean size is within the margin. Agreement between methods doesn't show that they're right.", "quantities": [{"quantity": "the share of its energy that the projectile takes away, in %", "methods_and_checks": ["Each value is from one trajectory of a neutral atom into a slab at rest, by Born–Oppenheimer dynamics in VASP in the functional that is named. It hasn't been checked against measurements. The periodic cells are small, which can change what leaves and the damage. Such cells were tested against much larger ones with Ar, on a learned potential. Where either cell lost an atom off its top, both lost as many in about 70%. The counts of broken bonds differed by 28% of their mean. Bonds are judged by distance."], "members": [{"member": "5 eV", "note": "In r²SCAN: The H stays, and once relaxed lies 0.2 Å above the host's top, bonded to 1 N (1.01 Å). Knocked off the top: H. Once relaxed, atoms of the slab that have moved by over 1 Å: 1 H (it began level with the host's top), of which 1 took a like atom's place (1 with no change of bonds, as when a group turns). The furthest move is 1.83 Å. Bonds between its remaining atoms that are broken: none. New ones: none. Its own record lists a doubt.", "r²SCAN": 0.0}, {"member": "25 eV", "note": "In r²SCAN: The H is reflected, and keeps 19.74 eV (79.0% of its energy). Nothing else leaves within 114 fs. No bond is left broken or new.", "r²SCAN": 79.0}]}, {"quantity": "the projectile's greatest depth beneath the host's highest atom, in Å", "methods_and_checks": ["Each value is from one trajectory of a neutral atom into a slab at rest, by Born–Oppenheimer dynamics in VASP in the functional that is named. It hasn't been checked against measurements."], "members": [{"member": "5 eV", "note": "Its own record lists a doubt.", "r²SCAN": 0.42}, {"member": "25 eV", "r²SCAN": 2.14}]}, {"quantity": "the greatest kinetic energy of any of the slab's atoms, in eV", "methods_and_checks": ["Each value is from one trajectory of a neutral atom into a slab at rest, by Born–Oppenheimer dynamics in VASP in the functional that is named. It hasn't been checked against measurements."], "members": [{"member": "5 eV", "note": "Its own record lists a doubt.", "r²SCAN": 1.75}, {"member": "25 eV", "r²SCAN": 2.0}]}, {"quantity": "the potential energy at the step with the greatest force on the projectile, in eV", "methods_and_checks": ["Single points in VASP on structures from one r²SCAN trajectory for each member, counted from the slab at rest and the projectile far away. All the methods share those structures, and what an impact leaves is partly chance, so their agreement doesn't make a jump between members a trend. No such energy has been checked against a measurement."], "members": [{"member": "5 eV", "note": "Its own record lists a doubt.", "r²SCAN": 2.15, "r²SCAN+rVV10": 2.12, "PBEsol": 2.0, "RPBE": 2.25}, {"member": "25 eV", "r²SCAN": 18.69, "r²SCAN+rVV10": 18.66, "PBEsol": 18.59, "RPBE": 18.93}], "agreement": {"margin": 0.2, "all methods": {"on_each_member's_sign": {"agree": 2, "disagree": 0}, "on_each_pair's_order": {"agree": 1, "disagree": 0}}, "r²SCAN+rVV10 against r²SCAN": {"on_each_member's_sign": {"agree": 2, "disagree": 0}, "on_each_pair's_order": {"agree": 1, "disagree": 0}, "mean_difference": -0.03, "mean_absolute_difference_as_percent_of_the_mean_size": 0.3, "mean_absolute_difference_in_changes_between_members_as_percent_of_their_mean_size": 0.0}, "PBEsol against r²SCAN": {"on_each_member's_sign": {"agree": 2, "disagree": 0}, "on_each_pair's_order": {"agree": 1, "disagree": 0}, "mean_difference": -0.125, "mean_absolute_difference_as_percent_of_the_mean_size": 1.2, "mean_absolute_difference_in_changes_between_members_as_percent_of_their_mean_size": 0.3}, "RPBE against r²SCAN": {"on_each_member's_sign": {"agree": 2, "disagree": 0}, "on_each_pair's_order": {"agree": 1, "disagree": 0}, "mean_difference": 0.17, "mean_absolute_difference_as_percent_of_the_mean_size": 1.6, "mean_absolute_difference_in_changes_between_members_as_percent_of_their_mean_size": 0.8}}}]}